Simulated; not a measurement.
{"series": "Mo in silicides, on a non-metal's site", "what_changes": "the host", "about": "These values are gathered from the members' own records, and the series may have further members that aren't given here. A pair of members is compared in the methods that have both. The methods disagree on it if two put it in opposite orders, each by more than any stated margin, and it's otherwise too close to tell if one is within that margin. Signs are counted likewise. A percentage is null where the mean size is within the margin. Agreement between methods doesn't show that they're right.", "quantities": [{"quantity": "the solution energy from the guest's element, with the replaced atom going to its own pure element, in eV", "methods_and_checks": [{"for": ["C49 TiSi₂ (Si site)", "TiSi (Si site)", "TiSi₂ (Si site)", "Ti₅Si₃ (Si site)", "CoSi₂ (Si site)", "NiSi (Si site)", "NiSi₂ (Si site)", "Ni₂Si (Si site)", "Ni₃Si (Si site)", "ZrSi₂ (Si site)", "NbSi₂ (Si site)", "CsCl-type RuSi (Si site)", "RhSi (Si site)", "Pd₂Si (Si site)", "TaSi₂ (Si site)", "WSi₂ (Si site)", "IrSi (Si site)"], "about": "Calculated in the DFT code at 0 K, at r²SCAN's structures, which began from a learned potential's search. The other methods are single points. These solution energies haven't been checked against measurements."}, {"for": ["VSi₂ (Si site)", "CoSi (Si site)"], "about": "The other methods are single points. These solution energies haven't been checked against measurements."}], "members": [{"member": "C49 TiSi₂ (Si site)", "r²SCAN": 1.3, "PBEsol": 1.55, "RPBE": 1.24, "optB86b-vdW": 1.35}, {"member": "TiSi (Si site)", "r²SCAN": 2.96, "PBEsol": 3.03, "RPBE": 2.72, "optB86b-vdW": 2.83}, {"member": "TiSi₂ (Si site)", "r²SCAN": 1.65, "PBEsol": 1.91, "RPBE": 1.6, "optB86b-vdW": 1.67}, {"member": "Ti₅Si₃ (Si site)", "r²SCAN": 3.2, "PBEsol": 3.21, "RPBE": 2.96, "optB86b-vdW": 2.99}, {"member": "VSi₂ (Si site)"}, {"member": "CoSi (Si site)"}, {"member": "CoSi₂ (Si site)", "r²SCAN": 0.71, "PBEsol": 0.9, "RPBE": 0.61, "optB86b-vdW": 0.68}, {"member": "NiSi (Si site)", "r²SCAN": 2.89, "PBEsol": 3.0, "RPBE": 2.71, "optB86b-vdW": 2.8}, {"member": "NiSi₂ (Si site)", "r²SCAN": 1.12, "PBEsol": 1.32, "RPBE": 1.16, "optB86b-vdW": 1.17}, {"member": "Ni₂Si (Si site)", "r²SCAN": 2.88, "PBEsol": 2.98, "RPBE": 2.69, "optB86b-vdW": 2.73}, {"member": "Ni₃Si (Si site)", "r²SCAN": 2.04, "PBEsol": 2.07, "RPBE": 1.82, "optB86b-vdW": 1.8}, {"member": "ZrSi₂ (Si site)", "r²SCAN": 1.81, "PBEsol": 2.07, "RPBE": 1.78, "optB86b-vdW": 1.91}, {"member": "NbSi₂ (Si site)", "r²SCAN": 2.49, "PBEsol": 2.62, "RPBE": 2.34, "optB86b-vdW": 2.38}, {"member": "CsCl-type RuSi (Si site)", "r²SCAN": 2.55, "PBEsol": 2.83, "RPBE": 2.51, "optB86b-vdW": 2.56}, {"member": "RhSi (Si site)", "r²SCAN": 3.59, "PBEsol": 3.83, "RPBE": 3.36, "optB86b-vdW": 3.42}, {"member": "Pd₂Si (Si site)", "r²SCAN": 3.5, "PBEsol": 3.73, "RPBE": 3.27, "optB86b-vdW": 3.41}, {"member": "TaSi₂ (Si site)", "r²SCAN": 2.35, "PBEsol": 2.46, "RPBE": 2.15, "optB86b-vdW": 2.22}, {"member": "WSi₂ (Si site)", "note": "Its own record lists a doubt.", "r²SCAN": 3.63, "PBEsol": 3.8, "RPBE": 3.41, "optB86b-vdW": 3.49}, {"member": "IrSi (Si site)", "r²SCAN": 2.52, "PBEsol": 2.77, "RPBE": 2.31, "optB86b-vdW": 2.34}]}]}